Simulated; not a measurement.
{"formula": "Ac2TcO5", "space_group": "I4/m", "property": "band gap", "method": {"name": "HSE06, without phonons or spin–orbit coupling, but for the values that name the coupling", "program": "dft", "known_error": "In our tests on 150 semiconductors to which it gave 1 to 4 eV, HSE06 missed the measured gap by 0.3 eV on average, and was up to about 1 eV too narrow in ionic ones."}, "notes": ["HSE06's band edges were sought on its k-mesh, at points where the ground state's bands lie at or near their edges, and where its own levels pointed to a narrower gap. So a place that symmetry doesn't fix is usually taken from those bands, and is only rough.", "The change that spin–orbit coupling makes to the gap is from HSE06 made self-consistent with it.", "Coordinates of k are in the reciprocal axes of the conventional cell."], "structure": {"cell": {"a": 9.183, "c": 6.141}, "sites": [["Ac", "8h", 0.1059, 0.3142, 0], ["Tc", "4e", 0, 0, 0.3209], ["O", "4d", 0, 0.5, 0.25], ["O", "16i", 0.0919, 0.818, 0.2495]], "relaxed_in": "r²SCAN", "starting_structure": "a guess, made by putting other elements into another crystal's structure, and relaxing or resizing it with learned potentials"}, "values": {"band_gap_eV": 1.92, "gap_type": "indirect", "valence_top_at": "near k = (0.5, 0.5, 0.4)", "conduction_bottom_at": "zone-boundary point k = (1, 0, 0)", "least_direct_gap_eV": 1.96, "least_direct_gap_at": "near k = (0.47, 0.51, 0.44)", "band_gap_with_spin_orbit_eV": 1.88, "least_direct_gap_with_spin_orbit_eV": 1.93}, "ground_state": {"method": "r²SCAN", "program": "dft", "energy_above_hull_meV_per_atom": 0, "band_gap_eV": 0.97, "band_gap_with_spin_orbit_eV": 0.94, "magnetic_order": "none"}, "run_times": {"this_property": ["HSE06 single point with band energies, 2 runs (16 atoms): 38 s (3×3×3 k-mesh, bands at 4 k-points) and 46 s (81 k-points, bands at 9 k-points) on 32 vCPUs (Intel Xeon).", "HSE06+SOC single point with band energies (16 atoms, 3×3×3 k-mesh, bands at 4 k-points): 53 min on 16 vCPUs (Intel Xeon).", "Together these used 15 vCPU-hours."]}}